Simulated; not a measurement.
{"film": "amorphous Ga–Zn oxide (Ga:Zn = 1:1)", "defect": "an added N₂ molecule", "series": "N₂ molecules in amorphous Ga–Zn oxide (Ga:Zn = 1:1), from site to site", "method": "Plane-wave PAW DFT in our DFT code, at the one k-point (¼, ¼, ¼) and at the film's own fixed lattice. r²SCAN found the structures, with the middle of a smooth cutoff at 330 eV in the searches and then at 540 eV. HSE06, DD-PBE0 and HISS are single points at those structures, at 510 eV. DD-PBE0 has 1/ε∞ = 0.306 of exact exchange, by the film's calculated ε∞, and HISS is a double range-separated hybrid. An even number of electrons was relaxed without spin, and then tested for a lower magnetic state in r²SCAN, but not in the hybrids. \"HSE06, relaxed\" is no single point, but has each structure converged again in HSE06. At each charge DFT relaxed starting structures about the site. Where a first round of those gave a form of the wanted sort, with an even number of electrons, a learned potential proposed more. The lowest form of that sort was taken, which needn't be the lowest in the cell. Where hops were searched, it then settled, step by step, into any lower minimum that it reaches with its charge kept, either over less than 0.2 eV or, if that minimum is no hop away, by a way no higher than its lowest hop. The film wasn't annealed about it. Only whole, neutral N₂ was searched. The first starts lay within about 3.5 Å of the chosen O, and were followed wherever they relaxed to. No dispersion correction was added, which would lower a molecule's energy in the film. Its turning and rattling are treated as harmonic vibrations, which is crude in a wide void. A formation energy counts from the free molecule at rest. The edges are from a 2×2×2 mesh through Γ. Electrons that spread over more than a quarter of the atoms are the band's, and give no value. Atoms' charges and spins, lengths and harmonic wavenumbers are r²SCAN's, the last with all but the defect's own atoms held. A free energy adds the ideal gases, those atoms' modes and an O₂'s spin states, less the chosen O's three modes for each O of the film that those atoms include or replace, and no other change in the film's vibrations or edges. To see whether the glass itself had relaxed, each of r²SCAN's forms was undone and relaxed, which can miss a gain. A form one hop away wasn't, and may include one. It's the end of a hop that was recorded, and others may end lower. In, Ga and Zn count as bonded to O, F or N within 2.65, 2.35 and 2.5 Å, and to Cl within 0.35 more. Two anions are bonded within 2.1 Å, or 2.3 with Cl. A metal's count of O leaves out an added O₂. Its bond to O is broken or made if it passes that length by 0.15 Å on both sides. Coordinates are in Å from the middle of the defect's anions, or from the O that has most of a lone hole, as are a form's distances to the chosen site and to other forms. The film's change leaves out any atom that is added or taken out, with its bonds.", "film's_making": "The film is modelled by 8 cubic, periodic and stoichiometric cells of 162 atoms, with no surface and no hydrogen of their own. A learned potential cooled each from a melt, at 10 K/ps from 1,900 to 700 K, at no pressure. r²SCAN relaxed the cells to zero pressure, though a cube keeps a shear stress of about 1 GPa, and aged them: it put a vacancy (neutral, and +2) or a proton at each O, or a hydride beside each metal atom, relaxed, undid that and relaxed again, and kept any form that was over 0.04 eV lower with no O–O or metal–metal bond. A wider search can still find lower ones. A sputtered or ALD film isn't made so, and its structure may differ.", "known_errors": "At 30 sites of ten such defects in three compositions, r²SCAN's search was repeated with up to twice the starts and other random shakes. Of their 55 forms, 51 kept their energy within 0.05 eV. The other four differed by 0.3 to 0.5 eV (20 to 35% of r²SCAN's mean gap), two each way, so a search can miss a lower form. In cells four times as large, relaxed again in r²SCAN at the lower cutoff and with no new search, 55 formation energies moved by 0.13 eV, and 39 levels by 0.12 (root mean squares; both about 9% of that gap). Those of charged added O, of two holes and of two trapped electrons moved by up to 0.5. At the same structures, 16 r²SCAN levels differed in VASP by 0.04 eV, and 47 formation energies by 0.08 (root mean squares; 3 and 6% of that gap).", "lab_check": "No energy or level of this defect in an amorphous film was compared with a measurement, so those and their trends with composition are unchecked.", "cell": {"atoms": "Ga36 Zn36 O90", "side_Å": 12.69, "film's_density_g/cm³": 5.17}, "site": "cell 7, site 116, an O that was chosen beside its cell's widest void", "cell's_gap_eV": {"r²SCAN": 1.85, "HSE06": 3.09, "DD-PBE0": 4.35, "HISS": 3.98, "HSE06, relaxed": 3.12}, "charges": [{"charge": "0", "starting_structures": "27", "it_is": "an N₂ molecule", "bonds": ["N–N at 1.094 Å"], "its_anions": [{"atom": "N", "its_metals_(and_how_many_O_each_has)": "none", "Bader_charge_e": 0.02}, {"atom": "N", "its_metals_(and_how_many_O_each_has)": "Zn at 2.21 Å (4 O)", "Bader_charge_e": -0.1}], "from_the_chosen_site_Å": 2.84, "film's_change": {"furthest_move": "O by 0.38 Å"}, "atoms_within_3.5_Å_xyz": "N -0.52 0.00 -0.17; N 0.52 0.00 0.17; Zn 2.69 0.33 -0.04; O 1.35 2.00 -1.26; O 0.38 -1.12 2.57; O -0.77 0.80 -2.73; O -1.79 -2.31 0.37; Zn 1.28 0.76 -2.77; Ga -0.87 -2.35 1.96; O -2.99 0.49 1.05; Ga -3.08 -1.04 -0.02; Zn 0.00 3.22 -0.58; O -0.69 -2.20 -2.45; O 0.22 3.08 1.36; Ga -1.69 -0.77 -2.94", "its_own_atoms'_wavenumbers_cm⁻¹": [2391, 301, 243, 183, 170, 104], "formation_energy_eV": {"r²SCAN": 0.58, "HSE06": 0.96, "DD-PBE0": 0.9, "HISS": 0.79, "HSE06, relaxed": 0.95}, "to_add_for_a_free_energy_eV": {"against": "1 bar of N₂", "100 °C": 0.6}}], "note_on_the_runs": "A run of rough relaxations has up to four, with the time of all and the steps of the longest.", "run_times": ["rough r²SCAN relaxations of a search, in our DFT code, 8 runs (162 to 164 atoms): 139 to 537 s each on 4 vCPUs (AMD EPYC, Intel Xeon).", "relaxations with a learned potential, and not DFT (164 atoms): 3 s on one shared H100.", "r²SCAN relaxation and single point, in our DFT code (164 atoms): 218 s on 8 vCPUs (AMD EPYC).", "single points in HSE06, DD-PBE0, HISS, with the search for lower states, in our DFT code (164 atoms): 37 s on one H100.", "HSE06 relaxation and single point, in our DFT code (164 atoms): 22 s on one H100.", "r²SCAN force constants by finite differences, in our DFT code, 2 runs (162 to 164 atoms): 176 to 545 s each on 8 vCPUs (AMD EPYC, Intel Xeon).", "the molecule N₂ in each method, with its modes, in our DFT code (2 atoms): 127 s on 8 vCPUs (AMD EPYC).", "rough r²SCAN relaxations of a search, in our DFT code (162 atoms): 8 s on one H200.", "r²SCAN relaxation and single point, in our DFT code (162 atoms): 11 s on one H200.", "single points in HSE06, DD-PBE0, HISS, with the search for lower states, in our DFT code (162 atoms): 34 s on one H200.", "HSE06 relaxation and single point, in our DFT code (162 atoms): 17 s on one H200.", "single points in r²SCAN, HSE06, DD-PBE0, HISS, with the search for lower states, in our DFT code (162 atoms): 113 s on one H200.", "single points in HSE06, with the search for lower states, in our DFT code (162 atoms): 30 s on one H200."]}